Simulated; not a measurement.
{"film": "amorphous Ga–Zn oxide (Ga:Zn = 2:1)", "defect": "one H in an oxygen vacancy", "series": "Single H atoms in oxygen vacancies in amorphous Ga–Zn oxide (Ga:Zn = 2:1), from site to site", "method": "Plane-wave PAW DFT in our DFT code, at the one k-point (¼, ¼, ¼) and at the film's own fixed lattice. r²SCAN found the structures, with the middle of a smooth cutoff at 330 eV in the searches and then at 540 eV. HSE06, DD-PBE0 and HISS are single points at those structures, at 510 eV. DD-PBE0 has 1/ε∞ = 0.313 of exact exchange, by the film's calculated ε∞, and HISS is a double range-separated hybrid. An even number of electrons was relaxed without spin, and then tested for a lower magnetic state in r²SCAN, but in the hybrids only at saddles with a narrow gap. \"HSE06, relaxed\" is no single point, but has each structure converged again in HSE06. At each charge DFT relaxed starting structures about the site, and for a full shell that stayed there a learned potential proposed more. The lowest form at the site was taken, which needn't be the lowest in the cell. Where hops were searched, it then settled, step by step, into any lower minimum that it reaches with its electrons kept, either over less than 0.2 eV or, if that minimum is no hop away, by a way no higher than its lowest hop. Values are for the settled form unless they say otherwise. Only forms with the H on metal were searched, and a hydroxyl beside trapped electrons may lie lower. Further electrons count as the defect's if a metal within 4.2 Å of the H has a good share of them, so their trap may be a new bond beside it. Some starts at −1 moved metals or an O by 1 to 3 Å to make room for one, and how fast such a form arises is unknown. The learned potential followed up only the first round of those starts, and only where that gave a new or lower form. A hop moves an O or H by over 1.5 Å to another site, or changes what an H is bonded to. It keeps any trapped electrons at every minimum and saddle on its way, and in r²SCAN has a barrier back of at least 0.15 eV. Its barrier is r²SCAN's highest saddle over the start, with no zero-point energy or correction for images. Where it has several, those within 0.1 eV of that one were tested too, and some lower ones, as where its prefactor is large. Its rate adds the waiting time over any of them that lengthens the wait by a quarter or more in some method. An untested one may still be the slowest. A rate is along that one way, and counts no time in any minimum but the start. A hop's end may fall further. A single hop may be undone, so these aren't the activation energies of diffusion. Climbing-image nudged elastic bands (NEBs) ran towards the likeliest neighbouring minima. A saddle was sought at each hump, and any that converged was relaxed down both sides, until saddles, or NEBs with no hump, joined the two ends, or a few rounds had run. The lowest hops found are given, with each sort of end in turn. Rates are from harmonic transition-state theory with quantum modes and no thermal expansion, times Skodje and Truhlar's tunnelling factor for a parabolic barrier. A prefactor is one saddle's rate divided by exp(−barrier/kT), so it includes the zero-point energy, which the barrier leaves out. Every method's rate has r²SCAN's prefactor, in which any other mode within 15 cm⁻¹ of zero counts as 15. The modes are the whole cell's, at the lower cutoff. Structures and charges are r²SCAN's. In, Ga and Zn count as bonded to O within 2.65, 2.35 and 2.5 Å, and to H within 2.45, 2.2 and 2.25. A bond to O is broken or made if it passes that by 0.15 Å on both sides. Coordinates are in Å from the O, the vacant site, the H or the middle of two H.", "film's_making": "The film is modelled by 8 cubic, periodic and stoichiometric cells of 168 atoms, with no surface and no hydrogen of their own. A learned potential cooled each from a melt, at 10 K/ps from 1,900 to 700 K, at no pressure. r²SCAN relaxed the cells to zero pressure, though a cube keeps a shear stress of about 1 GPa, and aged them: it put a vacancy (neutral, and +2) or a proton at each O, or a hydride beside each metal atom, relaxed, undid that and relaxed again, and kept any form that was over 0.04 eV lower with no O–O or metal–metal bond. A wider search can still find lower ones. A sputtered or ALD film isn't made so, and its structure may differ.", "known_errors": "At 34 sites r²SCAN's search was repeated with twice the effort and another seed. Of their 50 lowest barriers, 37 stayed within 0.05 eV. The rest moved by a median of 24%, and three several-fold, mostly as the defect began in another form. At the full cutoff and with opposite finite differences, 12 hops' r²SCAN prefactors moved by 0.08 of a decade (root mean square; 20%), but the harmonic approximation itself wasn't tested. Converged again in cells eight times as large, in r²SCAN at the lower cutoff, 61 barriers moved by 0.10 eV (root mean square; 12% of their mean), and most where the defect rearranges the film widely. Nine more had saddles whose filled level lay over r²SCAN's conduction edge or within 0.3 eV of it, and at least four of those ionised. Even with their electrons kept at the defect, the nine fell by 25% on average (17% in HSE06 at those structures), and two by over 75%. At the same structures, 31 r²SCAN barriers differed in VASP by 0.05 eV (root mean square; 6%). Against the RPA at the same structures, 36 barriers of defects with H were on average 12% lower in r²SCAN, and 7 to 8% in HSE06 and DD-PBE0, while HISS's scattered by 12%. For 24 of bare vacancies, the root mean square difference was 5% in HSE06 and DD-PBE0, 10% in r²SCAN and 14% in HISS.", "lab_check": "We found no measured barrier or rate that is known to be this defect's, so these values are unchecked. Models of films' anneals and transistors' drift that were built on like calculations have missed their tests against measurements.", "cell": {"atoms": "Ga48 Zn24 O96", "side_Å": 12.83, "film's_density_g/cm³": 5.08}, "site": "cell 1, site 127 (Ga2Zn), an O that was chosen at random, apart from its cell's others", "charges": [{"charge": "+1", "start": {"vacant_O_site_in_the_perfect_film": {"its_metals_(and_how_many_O_each_has)": "Ga at 1.81 Å (4 O), Ga at 1.88 Å (4 O), Zn at 1.99 Å (4 O)", "Bader_charge_e": -1.31, "electron's_potential_energy_over_the_mean_at_O_eV": 0.13}, "hydrogen_is": "H on metal", "hydrogen": [{"nearest_O_Å": 2.61, "its_metals": "Ga at 1.57 Å (3 O), Zn at 1.88 Å (4 O)", "Bader_charge_e": -0.42}]}, "search": "36 relaxations at neighbouring places, 30 NEBs and 32 saddles", "ionising": "It can give electrons to the conduction band, as it becomes a hydroxyl. In r²SCAN the lowest such way found has its top 2.77 eV over the start. That is only an upper bound, and has no rate, since the band lies well over its true edge at this k-point.", "hops": [{"hop": "from H on metal to a hydroxyl", "saddles_on_the_way": 2, "H_moves_Å": [1.96], "film's_change": {"furthest_move": "Ga by 1.00 Å", "move_over_0.5_Å": "1 Ga and 1 O", "bonds_broken": "1 Ga–O"}, "saddle": {"its_unstable_mode_moves_most": "H", "hydrogen": [{"nearest_O_Å": 1.448, "next_O_Å": 2.46, "between_those_O_Å": 2.9, "nearest_O's_metals": "Ga at 1.92 Å (4 O), Ga at 1.97 Å (5 O), Zn at 2.04 Å (4 O)", "its_metals": "Ga at 1.90 Å (3 O), Ga at 2.04 Å (3 O)", "Bader_charge_e": -0.03}], "atoms_within_3.5_Å_of_the_moving_H_xyz": "H 0.00 0.00 0.00; O 0.63 -1.00 0.83; Ga -1.79 0.64 0.01; Ga 0.60 1.60 -1.13; O -1.47 0.74 1.83; O 1.45 0.47 -2.26; Ga -0.48 -2.56 1.01; Zn 0.62 -1.18 -2.57; Ga 2.08 -2.02 -0.03; Zn 1.42 -0.23 2.55; O 1.65 2.60 0.03; O 1.14 -2.60 -1.50; O 3.27 -0.56 -0.12; O -2.29 2.42 -0.26; O -1.97 -2.73 -0.02; O -3.41 -0.11 -0.45", "imaginary_wavenumber_cm⁻¹": 1240}, "end": {"hydrogen_is": "a hydroxyl", "hydrogen": [{"nearest_O_Å": 0.979, "next_O_Å": 2.35, "between_those_O_Å": 2.85, "nearest_O's_metals": "Ga at 1.99 Å (4 O), Ga at 2.02 Å (5 O), Zn at 2.12 Å (4 O)", "Bader_charge_e": 0.57}], "trapped_electrons": {"of_the_highest_filled_level": "Ga with 3 O has 17% (and gains 0.70 e), Ga with 3 O has 14% (and gains 0.52 e)", "closest_of_those_metals": "Ga–Ga at 2.59 Å, against 3.23 in the perfect film"}}, "end_over_the_start_eV": {"r²SCAN": 0.22, "HSE06": 0.13, "DD-PBE0": 0.15, "HISS": 0.19, "HSE06, relaxed": 0.13}, "barrier_eV": {"r²SCAN": 1.05, "HSE06": 1.06, "DD-PBE0": 1.12, "HISS": 1.2, "HSE06, relaxed": 1.06}, "barrier's_range_across_methods": {"eV": 0.15, "percent_of_their_mean": 13}, "zero-point_change_eV": -0.07, "rates": {"100 °C": {"prefactor_THz": 220.0, "log10_of_the_rate_per_second": {"r²SCAN": 0.1, "HSE06": 0.0, "DD-PBE0": -0.8, "HISS": -1.8, "HSE06, relaxed": 0.0}, "range_in_decades": 2.0, "H's_rate_over_D's": 4.0}, "250 °C": {"prefactor_THz": 71.0, "log10_of_the_rate_per_second": {"r²SCAN": 3.7, "HSE06": 3.7, "DD-PBE0": 3.1, "HISS": 2.3, "HSE06, relaxed": 3.6}, "range_in_decades": 1.4, "H's_rate_over_D's": 2.3}, "400 °C": {"prefactor_THz": 46.0, "log10_of_the_rate_per_second": {"r²SCAN": 5.8, "HSE06": 5.7, "DD-PBE0": 5.3, "HISS": 4.7, "HSE06, relaxed": 5.7}, "range_in_decades": 1.1, "H's_rate_over_D's": 1.9}}}, {"hop": "from H on metal to a hydroxyl", "saddles_on_the_way": 1, "H_moves_Å": [1.65], "film's_change": {"furthest_move": "Zn by 0.64 Å", "move_over_0.5_Å": "1 Zn and 1 O", "bonds_broken": "1 Ga–O and 3 Zn–O", "bonds_made": "1 Ga–O"}, "saddle": {"its_unstable_mode_moves_most": "H", "hydrogen": [{"nearest_O_Å": 1.324, "next_O_Å": 2.49, "between_those_O_Å": 2.86, "nearest_O's_metals": "Ga at 1.85 Å (4 O), Ga at 1.88 Å (4 O)", "its_metals": "Ga at 1.78 Å (3 O), Zn at 2.04 Å (3 O)", "Bader_charge_e": 0.07}], "atoms_within_3.5_Å_of_the_moving_H_xyz": "H 0.00 0.00 0.00; O -0.40 -1.19 0.42; Ga -0.39 1.67 0.48; Zn 1.45 0.32 -1.40; Ga 0.98 -1.35 1.69; Ga -1.42 -1.76 -1.01; O -0.97 -0.37 -2.26; O -2.30 1.30 0.07; O 2.12 0.12 1.75; O 2.52 -1.15 -0.75; Ga -2.22 0.90 -1.76; O -0.12 1.88 2.32", "imaginary_wavenumber_cm⁻¹": 1175}, "end": {"hydrogen_is": "a hydroxyl", "hydrogen": [{"nearest_O_Å": 0.999, "next_O_Å": 2.46, "between_those_O_Å": 2.84, "nearest_O's_metals": "Ga at 1.89 Å (4 O), Ga at 1.94 Å (4 O)", "Bader_charge_e": 0.5}], "trapped_electrons": {"of_the_highest_filled_level": "Ga with 3 O has 23% (and gains 0.87 e), Zn with 3 O has 14% (and gains 0.26 e)", "closest_of_those_metals": "Ga–Zn at 2.74 Å, against 3.62 in the perfect film"}}, "end_over_the_start_eV": {"r²SCAN": 1.17, "HSE06": 1.16, "DD-PBE0": 1.23, "HISS": 1.38, "HSE06, relaxed": 1.15}, "barrier_eV": {"r²SCAN": 1.53, "HSE06": 1.58, "DD-PBE0": 1.69, "HISS": 1.86, "HSE06, relaxed": 1.59}, "barrier's_range_across_methods": {"eV": 0.33, "percent_of_their_mean": 20}, "zero-point_change_eV": -0.1, "rates": {"100 °C": {"prefactor_THz": 2500.0, "log10_of_the_rate_per_second": {"r²SCAN": -5.2, "HSE06": -6.0, "DD-PBE0": -7.4, "HISS": -9.7, "HSE06, relaxed": -6.1}, "range_in_decades": 4.5, "H's_rate_over_D's": 3.1}, "250 °C": {"prefactor_THz": 920.0, "log10_of_the_rate_per_second": {"r²SCAN": 0.2, "HSE06": -0.3, "DD-PBE0": -1.3, "HISS": -2.9, "HSE06, relaxed": -0.3}, "range_in_decades": 3.2, "H's_rate_over_D's": 2.1}, "400 °C": {"prefactor_THz": 610.0, "log10_of_the_rate_per_second": {"r²SCAN": 3.3, "HSE06": 2.9, "DD-PBE0": 2.2, "HISS": 0.9, "HSE06, relaxed": 2.9}, "range_in_decades": 2.5, "H's_rate_over_D's": 1.8}}}, {"hop": "H moves among the metals", "saddles_on_the_way": 2, "H_moves_Å": [4.2], "film's_change": {"furthest_move": "Ga by 1.54 Å", "move_over_0.5_Å": "2 Ga and 2 O", "bonds_broken": "1 Ga–O", "bonds_made": "1 Ga–O"}, "saddle": {"its_unstable_mode_moves_most": "H", "hydrogen": [{"nearest_O_Å": 2.317, "its_metals": "Ga at 1.67 Å (4 O), Zn at 1.76 Å (4 O)", "Bader_charge_e": -0.46}], "atoms_within_3.5_Å_of_the_moving_H_xyz": "H 0.00 0.00 0.00; Ga 0.12 -1.57 -0.57; Zn -0.15 1.71 0.39; O -0.31 -1.69 1.55; O -1.81 0.97 1.15; O -0.02 -0.71 -2.28; O 1.92 -1.74 -0.22; O 1.13 2.14 -1.04; Ga 1.10 0.83 -2.34; Zn 1.72 -1.33 1.70; Ga -1.97 -0.77 1.87; O -2.56 1.07 -1.73; Ga -1.51 0.19 -3.01; O -0.73 -3.14 -0.99; O 1.37 2.70 1.66; O 2.86 0.17 1.94", "imaginary_wavenumber_cm⁻¹": 70}, "end": {"hydrogen_is": "H on metal", "hydrogen": [{"nearest_O_Å": 2.352, "its_metals": "Ga at 1.63 Å (4 O), Ga at 2.13 Å (5 O)", "Bader_charge_e": -0.5}]}, "end_over_the_start_eV": {"r²SCAN": 1.3, "HSE06": 1.21, "DD-PBE0": 1.2, "HISS": 1.24, "HSE06, relaxed": 1.22}, "barrier_eV": {"r²SCAN": 1.69, "HSE06": 1.67, "DD-PBE0": 1.68, "HISS": 1.76, "HSE06, relaxed": 1.67}, "barrier's_range_across_methods": {"eV": 0.09, "percent_of_their_mean": 5}, "zero-point_change_eV": 0.01, "rates": {"100 °C": {"prefactor_THz": 3.8, "log10_of_the_rate_per_second": {"r²SCAN": -10.3, "HSE06": -9.9, "DD-PBE0": -10.1, "HISS": -11.2, "HSE06, relaxed": -9.9}, "range_in_decades": 1.3, "H's_rate_over_D's": 1.0}, "250 °C": {"prefactor_THz": 4.1, "log10_of_the_rate_per_second": {"r²SCAN": -3.7, "HSE06": -3.4, "DD-PBE0": -3.6, "HISS": -4.3, "HSE06, relaxed": -3.4}, "range_in_decades": 0.9, "H's_rate_over_D's": 1.0}, "400 °C": {"prefactor_THz": 4.3, "log10_of_the_rate_per_second": {"r²SCAN": -0.1, "HSE06": 0.2, "DD-PBE0": 0.1, "HISS": -0.5, "HSE06, relaxed": 0.2}, "range_in_decades": 0.7, "H's_rate_over_D's": 1.0}}}]}], "note_on_the_runs": "A run of rough relaxations has up to four, with the time of all and the steps of the longest.", "run_times": ["rough r²SCAN relaxations of a search, in our DFT code, 9 runs (168 atoms): 570 to 918 s each on 4 vCPUs (AMD EPYC, Intel Xeon).", "rough r²SCAN bands, with their saddles and descents, in our DFT code, 18 runs (168 atoms): 112 to 1,374 s each on 8 vCPUs (AMD EPYC, Intel Xeon).", "rough r²SCAN bands, with their saddles and descents, in our DFT code, 12 runs (168 atoms): 214 to 2,073 s each on 4 vCPUs (AMD EPYC, Intel Xeon).", "r²SCAN saddle search and single point, in our DFT code, 4 runs (168 atoms): 246 to 418 s each on 8 vCPUs (AMD EPYC, Intel Xeon).", "single points in HSE06, DD-PBE0, HISS, with the search for lower states, in our DFT code, 6 runs (168 atoms): 39 to 57 s each on one H100.", "HSE06 saddle search and single point, in our DFT code, 3 runs (168 atoms): 25 to 43 s each on one H100.", "r²SCAN relaxation and single point, in our DFT code, 3 runs (168 atoms): 202 to 295 s each on 8 vCPUs (AMD EPYC).", "HSE06 relaxation and single point, in our DFT code, 3 runs (168 atoms): 24 to 30 s each on one H100.", "the whole cell's rough r²SCAN force constants, by finite differences, in our DFT code, 4 runs (168 atoms): 164 to 223 s each on one H100."]}